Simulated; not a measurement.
{"formula": "Hf10Ga6C", "space_group": "P-31m", "property": "plasma frequency and Fermi velocity", "method": {"name": "r²SCAN", "program": "The DFT code and BoltzTraP2 26.3.1", "known_error": "In our tests on 28 metals, its plasma frequencies missed the measured ones by 13% in the median and were mostly too high, most of all in the magnets Fe and FeSn, at 1.7 and 2.6 times the measured."}, "notes": ["BoltzTraP2 interpolated the bands from 621 irreducible k-points. The sums over the Fermi surface are at 300 K, without spin–orbit coupling. The plasma frequency is Drude's, unscreened. All electrons are taken to have one mean free path λ, which isn't calculated. Correlations that make electrons heavier are left out."], "structure": {"cell": {"a": 7.965, "c": 5.689}, "sites": [["Hf", "2c", "1/3", "2/3", 0], ["Hf", "2d", "1/3", "2/3", 0.5], ["Hf", "6k", 0.2344, 0, 0.2391], ["Ga", "6k", 0.3974, 0, 0.7469], ["C", "1a", 0, 0, 0]], "relaxed_in": "r²SCAN", "starting_structure": "a guess, made by putting other elements into another crystal's structure, and relaxing or resizing it with learned potentials"}, "values": {"plasma_frequency_eV": 2.44, "rms_fermi_velocity_1e5_m_per_s": 2.64, "resistivity_times_mean_free_path_1e-16_ohm_m2": 24.4, "lowest_plasma_frequency_eV": 1.94, "highest_plasma_frequency_eV": 3.2, "resistivity_times_mean_free_path_along_best_axis_1e-16_ohm_m2": 14.7, "resistivity_times_mean_free_path_along_worst_axis_1e-16_ohm_m2": 36.6}, "ground_state": {"method": "r²SCAN", "program": "dft", "energy_above_hull_meV_per_atom": 0, "magnetic_order": "none"}, "notes_on_the_results": {"notes": ["The plasma frequency is 1.94 eV in the ab plane and 3.20 along c, with a root mean square of 2.44. On their own k-mesh, these sums have 0.60 states per eV and atom at the Fermi level.", "The resistivity times λ is 36.6 × 10⁻¹⁶ Ω m² in the ab plane and 14.7 along c, with a harmonic mean of 24.4."]}, "run_times": {"this_property": ["r²SCAN single point with band energies, 7 runs (17 atoms, 175 k-points): from 12 s (bands at 44 k-points) to 79 s (bands at 621 k-points) on 16 vCPUs (AMD EPYC), summing to 6.0 min.", "BoltzTraP2, band interpolation and Boltzmann transport, 4 runs (17 atoms, 8 bands): from 3 s (44 irreducible k-points) to 4 s (621 irreducible k-points) on 4 vCPUs (AMD EPYC), summing to 14 s.", "Together these used 97 vCPU-minutes."]}}